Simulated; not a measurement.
{"series": "Diffusion of Fe along the Σ9 (221)[1-10] symmetric tilt boundary of metals", "what_changes": "the host", "about": "These values are gathered from the members' own records, and the series may have further members that aren't given here. A pair of members is compared in the methods that have both. The methods disagree on it if two put it in opposite orders, each by more than any stated margin, and it's otherwise too close to tell if one is within that margin. Signs are counted likewise. A percentage is null where the mean size is within the margin. Agreement between methods doesn't show that they're right.", "quantities": [{"quantity": "activation energy in the easiest direction, in eV", "methods_and_checks": [{"for": ["Al (fcc)", "Cu (fcc)"], "about": "r²SCAN forms and saddles in the DFT code, from a learned potential's search, with the other methods as single points on those structures, scaled to their own lattices. They're at 0 K, with one defect in a small periodic cell. Each activation energy counts from the lowest state in its own cell, so a boundary that binds the mover can have a higher one than the crystal and still carry more. H, B, C, N and O were made to travel only as interstitials. This sort missed its lab check, of activation energies in metals. Differences between guests in one metal were off by 0.41 eV, or 148% of their measured size. Differences between metals' self-diffusion were off by 0.50 eV, or 54% of their measured size. Most guests' measurements are of the triple product, which includes segregation, and were compared with the route's top over the guest in the perfect crystal. The median of three of our higher-energy boundaries stood for a polycrystal. Each was taken in its easiest direction, though a real polycrystal needs the harder ones too."}, {"for": ["Co (fcc)"], "about": "Each activation energy counts from the lowest state in its own cell, so a boundary that binds the mover can have a higher one than the crystal and still carry more. H, B, C, N and O were made to travel only as interstitials. This sort missed its lab check, of activation energies in metals. Differences between guests in one metal were off by 0.41 eV, or 148% of their measured size. Differences between metals' self-diffusion were off by 0.50 eV, or 54% of their measured size. Most guests' measurements are of the triple product, which includes segregation, and were compared with the route's top over the guest in the perfect crystal. The median of three of our higher-energy boundaries stood for a polycrystal. Each was taken in its easiest direction, though a real polycrystal needs the harder ones too."}], "members": [{"member": "Al (fcc)", "r²SCAN": 0.84, "PBEsol": 0.93, "RPBE": 0.84}, {"member": "Co (fcc)"}, {"member": "Cu (fcc)", "r²SCAN": 1.06, "PBEsol": 1.15, "RPBE": 0.94}]}, {"quantity": "segregation energy of the lowest state, in eV (negative where it's bound)", "methods_and_checks": [{"for": ["Al (fcc)", "Cu (fcc)"], "about": "r²SCAN forms and saddles in the DFT code, from a learned potential's search, with the other methods as single points on those structures, scaled to their own lattices. They're at 0 K, with one defect in a small periodic cell. Each activation energy counts from the lowest state in its own cell, so a boundary that binds the mover can have a higher one than the crystal and still carry more. H, B, C, N and O were made to travel only as interstitials. This sort missed its lab check, of activation energies in metals. Differences between guests in one metal were off by 0.41 eV, or 148% of their measured size. Differences between metals' self-diffusion were off by 0.50 eV, or 54% of their measured size. Most guests' measurements are of the triple product, which includes segregation, and were compared with the route's top over the guest in the perfect crystal. The median of three of our higher-energy boundaries stood for a polycrystal. Each was taken in its easiest direction, though a real polycrystal needs the harder ones too."}, {"for": ["Co (fcc)"], "about": "Each activation energy counts from the lowest state in its own cell, so a boundary that binds the mover can have a higher one than the crystal and still carry more. H, B, C, N and O were made to travel only as interstitials. This sort missed its lab check, of activation energies in metals. Differences between guests in one metal were off by 0.41 eV, or 148% of their measured size. Differences between metals' self-diffusion were off by 0.50 eV, or 54% of their measured size. Most guests' measurements are of the triple product, which includes segregation, and were compared with the route's top over the guest in the perfect crystal. The median of three of our higher-energy boundaries stood for a polycrystal. Each was taken in its easiest direction, though a real polycrystal needs the harder ones too."}], "members": [{"member": "Al (fcc)", "r²SCAN": -0.28, "PBEsol": -0.67, "RPBE": -0.5}, {"member": "Co (fcc)"}, {"member": "Cu (fcc)", "r²SCAN": -0.05, "PBEsol": -0.04, "RPBE": -0.03}]}, {"quantity": "activation energy in the easiest direction less the perfect crystal's, in eV", "methods_and_checks": [{"for": ["Al (fcc)", "Cu (fcc)"], "about": "r²SCAN forms and saddles in the DFT code, from a learned potential's search, with the other methods as single points on those structures, scaled to their own lattices. They're at 0 K, with one defect in a small periodic cell. Each activation energy counts from the lowest state in its own cell, so a boundary that binds the mover can have a higher one than the crystal and still carry more. H, B, C, N and O were made to travel only as interstitials. This sort missed its lab check, of activation energies in metals. Differences between guests in one metal were off by 0.41 eV, or 148% of their measured size. Differences between metals' self-diffusion were off by 0.50 eV, or 54% of their measured size. Most guests' measurements are of the triple product, which includes segregation, and were compared with the route's top over the guest in the perfect crystal. The median of three of our higher-energy boundaries stood for a polycrystal. Each was taken in its easiest direction, though a real polycrystal needs the harder ones too."}, {"for": ["Co (fcc)"], "about": "Each activation energy counts from the lowest state in its own cell, so a boundary that binds the mover can have a higher one than the crystal and still carry more. H, B, C, N and O were made to travel only as interstitials. This sort missed its lab check, of activation energies in metals. Differences between guests in one metal were off by 0.41 eV, or 148% of their measured size. Differences between metals' self-diffusion were off by 0.50 eV, or 54% of their measured size. Most guests' measurements are of the triple product, which includes segregation, and were compared with the route's top over the guest in the perfect crystal. The median of three of our higher-energy boundaries stood for a polycrystal. Each was taken in its easiest direction, though a real polycrystal needs the harder ones too."}], "members": [{"member": "Al (fcc)", "r²SCAN": -1.21, "PBEsol": -1.32, "RPBE": -1.06}, {"member": "Co (fcc)"}, {"member": "Cu (fcc)", "r²SCAN": -0.88, "PBEsol": -1.01, "RPBE": -0.82}]}, {"quantity": "activation energy of that mover's dilute flux in the easiest direction less the perfect crystal's, in eV (with the segregation energy counted)", "methods_and_checks": [{"for": ["Al (fcc)", "Cu (fcc)"], "about": "r²SCAN forms and saddles in the DFT code, from a learned potential's search, with the other methods as single points on those structures, scaled to their own lattices. They're at 0 K, with one defect in a small periodic cell. Each activation energy counts from the lowest state in its own cell, so a boundary that binds the mover can have a higher one than the crystal and still carry more. H, B, C, N and O were made to travel only as interstitials. This sort missed its lab check, of activation energies in metals. Differences between guests in one metal were off by 0.41 eV, or 148% of their measured size. Differences between metals' self-diffusion were off by 0.50 eV, or 54% of their measured size. Most guests' measurements are of the triple product, which includes segregation, and were compared with the route's top over the guest in the perfect crystal. The median of three of our higher-energy boundaries stood for a polycrystal. Each was taken in its easiest direction, though a real polycrystal needs the harder ones too."}, {"for": ["Co (fcc)"], "about": "Each activation energy counts from the lowest state in its own cell, so a boundary that binds the mover can have a higher one than the crystal and still carry more. H, B, C, N and O were made to travel only as interstitials. This sort missed its lab check, of activation energies in metals. Differences between guests in one metal were off by 0.41 eV, or 148% of their measured size. Differences between metals' self-diffusion were off by 0.50 eV, or 54% of their measured size. Most guests' measurements are of the triple product, which includes segregation, and were compared with the route's top over the guest in the perfect crystal. The median of three of our higher-energy boundaries stood for a polycrystal. Each was taken in its easiest direction, though a real polycrystal needs the harder ones too."}], "members": [{"member": "Al (fcc)", "r²SCAN": -1.49, "PBEsol": -1.98, "RPBE": -1.56}, {"member": "Co (fcc)"}, {"member": "Cu (fcc)", "r²SCAN": -0.92, "PBEsol": -1.05, "RPBE": -0.85}]}]}